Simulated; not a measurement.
{"subject": "Segregation of Zn to the Σ5 (210)[001] symmetric tilt boundary of Ir (fcc)", "series": ["Guests at the Σ5 (210)[001] symmetric tilt boundary of Ir (fcc), in which the guest changes", "Zn at the grain boundaries of Ir (fcc), in which the boundary changes", "Zn at the Σ5 (210)[001] symmetric tilt boundary of fcc metals, in which the host changes"], "method": "Plane-wave PAW r²SCAN, at a cutoff of 570 eV, with no spin–orbit coupling, zero-point energy or entropy. The periodic cell has 150 sites and one guest for every 0.83 nm² of the boundary, 8.6 Å from its images. Its size is fixed, and its second boundary, whose atoms are held, is 13.3 Å away. The learned potential PET-MAD proposed forms at the boundary from 24 starts. r²SCAN relaxed 7 of those forms, mostly the likeliest to be lowest. The perfect crystal, in a cell of 108 sites, was searched likewise. The starts had the guest both on sites and in holes, and an atom that it replaces goes to the perfect crystal. The boundary has more symmetry than the whole cell, so some of the forms that were relaxed may be near copies. Only the lowest of any that match is listed. A guest beside a vacancy wasn't tried, and a large one may lie lower there. Relaxations ran to 0.015 eV/Å, looser than the program's default, on 5 k-points with a Gaussian smearing of 0.25 eV. Each energy is a single point on 25 k-points, at a smearing of 0.15 eV, with a search for lower electronic states, extrapolated to no smearing. In those the program solves a few k-points and interpolates to the rest, which isn't its default, and the search's trials take a coarser mesh. The other cells' meshes are about as dense. The other methods are such single points on r²SCAN's lowest structures, scaled to their own volume of Ir: PBEsol (330 eV, lengths × 0.9959) and RPBE (330 eV, lengths × 1.011). Neighbours are an element's atoms up to 1.25 times as far as its nearest. A segregation energy is a form's energy less that of the guest's lowest form in the perfect crystal, so a negative one means that the boundary binds it. Whether the guest would dissolve or precipitate isn't tested.", "known_errors": "In our tests on 14 cases in metals, twice the area moved the lowest segregation energy by 0.04 eV on average (6% of the mean size, and at most 0.20 eV), and the change in the work of separation by 0.05 eV on average (5% of the mean size, and at most 0.39 eV). Harder searches on other potentials found a form over 0.05 eV lower, in the bulk or at the boundary, in none of 40 random cases, and on the faces in 1 of 40.", "lab_check": "This sort missed its lab check, of segregation energies in metals. Differences between guests' enthalpies in one metal were off by 0.43 eV, or 139% of their measured size. The median of three of our higher-energy boundaries stood for a polycrystal. Ours is the lowest site's energy at 0 K, while a measurement is made hot, and averages over many sites.", "clean_boundary": {"method": "r²SCAN", "crystal": "fcc", "sigma": 5, "disorientation_deg": 36.87, "energy_J_m2": 1.634, "excess_volume_A": 0.4, "work_of_separation_J_m2": 5.07, "roomiest_hole_radius_A": 2.25, "roomiest_hole_radius_in_the_bulk_A": 1.92, "repeat_in_coincidence_cells": 1, "found_by": "A search of 5,099 trials on interatomic potentials, ranked by the learned PET-MAD, varied the grains' slide, the boundary's number of atoms and its repeat, at the crystal's composition. r²SCAN relaxed the lowest candidates, and this is the lowest of those that ended soundly, or the simplest that ties with it."}, "in_the_perfect_crystal": [{"form": "in place of Ir", "r²SCAN": {"site_without_the_guest": {"neighbours": "12 Ir at a mean 2.72 Å", "Voronoi_volume_A3": 14.2}, "guest_to_neighbours_A": {"Ir": [2.72, 2.72, 2.72, 2.72, 2.72, 2.72, 2.72, 2.72, 2.72, 2.72, 2.72, 2.72]}, "guest_Voronoi_volume_A3": 14.3, "largest_move_of_the_host_A": 0.02, "guest_Bader_charge_e": 0.7}}], "at_the_boundary": [{"form": "in place of Ir, 1.2 Å from the plane", "r²SCAN": {"site_without_the_guest": {"neighbours": "10 Ir at a mean 2.69 Å", "Voronoi_volume_A3": 15.0}, "guest_to_neighbours_A": {"Ir": [2.41, 2.57, 2.6, 2.6, 2.69, 2.69, 2.72, 2.75, 2.96, 2.96]}, "guest_Voronoi_volume_A3": 15.1, "largest_move_of_the_host_A": 0.06, "guest_Bader_charge_e": 0.6, "segregation_energy_eV": -0.37}}, {"form": "in place of Ir, on the plane (the roomiest site)", "r²SCAN": {"site_without_the_guest": {"neighbours": "12 Ir at a mean 2.85 Å", "Voronoi_volume_A3": 16.9}, "guest_to_neighbours_A": {"Ir": [2.78, 2.8, 2.83, 2.83, 2.83, 2.84, 2.89, 2.89, 2.9, 2.9, 2.92, 2.93]}, "guest_Voronoi_volume_A3": 17.2, "largest_move_of_the_host_A": 0.05, "guest_Bader_charge_e": 0.68, "segregation_energy_eV": -0.21}}, {"form": "in place of Ir, 3.7 Å from the plane (the tightest site)", "r²SCAN": {"site_without_the_guest": {"neighbours": "12 Ir at a mean 2.72 Å", "Voronoi_volume_A3": 14.2}, "guest_to_neighbours_A": {"Ir": [2.63, 2.67, 2.67, 2.68, 2.7, 2.7, 2.71, 2.75, 2.77, 2.77, 2.79, 2.79]}, "guest_Voronoi_volume_A3": 14.2, "largest_move_of_the_host_A": 0.05, "guest_Bader_charge_e": 0.68, "segregation_energy_eV": -0.14}}, {"form": "in place of Ir, 1.8 Å from the plane", "r²SCAN": {"site_without_the_guest": {"neighbours": "11 Ir at a mean 2.74 Å", "Voronoi_volume_A3": 15.5}, "guest_to_neighbours_A": {"Ir": [2.63, 2.68, 2.68, 2.75, 2.75, 2.78, 2.8, 2.8, 2.88, 2.88, 2.94]}, "guest_Voronoi_volume_A3": 16.1, "largest_move_of_the_host_A": 0.07, "guest_Bader_charge_e": 0.69, "segregation_energy_eV": -0.1}}], "lowest_form": {"segregation_energy_eV": {"r²SCAN": -0.37, "PBEsol": -0.44, "RPBE": -0.35}, "agreement": "The methods agree on the sign. In r²SCAN, PBEsol and RPBE the boundary binds the guest. They span 0.09 eV, or 20% of the largest."}, "cohesion": {"method": "The cell is parted at the weakest cut that was found for the clean boundary (others may be as weak) by 13 Å of vacuum, with a dipole correction, and relaxed. The change in the work of separation is the guest's energy on the faces less that in its lowest form at the boundary (Rice and Wang's measure), so a positive one strengthens it and a negative one embrittles it. This is ideal brittle parting, with no plasticity, and it matters only as far as the guest gathers there. r²SCAN relaxed 2 of the potential's forms on the faces. Some places that would also draw an added Ir atom out of the perfect crystal aren't counted for an added guest.", "lab_check": "This sort passed its lab check, of the sign of a guest's effect on cohesion in metals. Most of those measurements are loose, and the size of the change is unchecked.", "doubts": ["Some of these results are doubtful; see the notes after them."], "with_the_guest_in_its_lowest_form_on_or_just_under_either_face": {"form": "in place of Ir, in the outermost plane of a face", "r²SCAN": {"site_without_the_guest": {"neighbours": "6 Ir at a mean 2.63 Å"}, "guest_to_neighbours_A": {"Ir": [2.59, 2.59, 2.65, 2.73, 2.73, 2.74]}, "largest_move_of_the_host_A": 0.06, "guest_Bader_charge_e": 0.52, "change_in_work_function_eV": -0.1, "segregation_energy_eV": -1.56}, "change_in_work_of_separation_eV_per_guest": {"r²SCAN": -1.19, "PBEsol": -1.29, "RPBE": -1.18}, "at_this_coverage": {"r²SCAN": {"J_m2": -0.23, "percent_of_the_clean_work": -4.6}}, "agreement": "The methods agree on the sign. In r²SCAN, PBEsol and RPBE it lowers the work of separation of the boundary. They span 0.11 eV, or 9% of the largest."}, "with_the_guest_left_where_that_cut_finds_it": "the same form", "notes_on_the_results": {"doubts": ["So its faces are metastable, and the value of a guest that disturbs them is unsure by up to about 0.5 eV."]}}, "structure": {"about": "The lowest form at the boundary, relaxed in r²SCAN, in Å, from the guest outwards. The boundary is normal to z.", "cell": [[9.612, 4.299, 0.0], [0.0, 8.598, 0.0], [0.0, 0.0, 26.601]], "atoms": "Zn 0.00 0.00 0.00; Ir 0.00 -0.13 2.40; Ir 0.00 0.86 -2.43; Ir -1.92 -0.90 -1.51; Ir 1.92 -0.90 -1.51; Ir 1.97 1.71 -0.65; Ir -1.97 1.71 -0.65; Ir 0.00 -2.64 -0.66; Ir 0.00 2.46 1.24; Ir -1.93 -1.84 1.28; Ir 1.93 -1.84 1.28; Ir 0.00 -1.73 -3.21; Ir 0.00 3.39 -1.52; Ir 3.84 -0.06 0.04; Ir -3.84 -0.06 0.04; Ir 1.92 1.65 3.08; Ir -1.91 1.65 3.08; Ir 0.00 -2.65 3.09; Ir 1.92 -0.94 3.99; Ir -1.92 -0.94 3.99; Ir -1.92 -0.02 -4.10; Ir 1.92 -0.03 -4.10; Ir -1.92 2.55 -3.23; Ir 1.92 2.55 -3.23; Ir -3.85 -0.11 2.44; Ir 3.85 -0.11 2.44; Ir 3.85 0.85 -2.43; Ir 1.92 -3.44 -2.43; Ir -3.85 0.85 -2.43; Ir -1.92 -3.44 -2.43; Ir 1.93 4.24 0.04; Ir -3.84 -2.60 -0.62; Ir 3.86 2.46 1.26; Ir -3.86 2.46 1.26; Ir -1.93 -4.35 0.04; Ir 0.00 0.80 4.89; Ir 1.92 4.19 2.44; Ir 0.00 3.36 4.01; Ir 0.00 1.69 -5.01; Ir -3.85 -1.75 -3.26; Ir 3.85 -1.75 -3.26; Ir 3.86 3.42 -1.55; Ir -1.92 -4.41 2.44; Ir -3.85 -2.65 3.11; Ir 0.00 -0.90 -5.79; Ir 0.00 4.28 -4.11; Ir 1.92 -2.61 -5.02; Ir -1.92 -2.61 -5.02; Ir 0.00 -1.79 5.71; Ir -3.85 0.81 4.91; Ir 3.85 0.81 4.91; Ir -1.92 -3.49 4.91; Ir 3.85 3.37 4.01; Ir -1.92 2.50 5.71; Ir 1.92 2.50 5.71; Ir -3.85 1.70 -5.01; Ir 3.85 1.70 -5.01; Ir -3.86 -5.17 -1.55; Ir 1.92 -0.07 6.59; Ir -1.92 -0.07 6.59; Ir 1.92 3.40 -5.80; Ir -1.92 3.40 -5.80; Ir -1.92 0.81 -6.70; Ir 1.92 0.81 -6.70; Ir -3.84 -0.90 -5.80; Ir 3.84 -0.90 -5.80; Ir 3.84 4.28 -4.12; Ir -3.84 -4.32 -4.12; Ir 3.84 -1.79 5.72; Ir -3.84 -1.79 5.72; Ir 3.84 5.99 -0.62; Ir 1.92 5.10 4.91; Ir 0.00 -3.48 -6.70; Ir -3.85 -5.23 4.01; Ir 0.00 1.65 7.48; Ir 3.85 5.95 3.11; Ir 0.00 4.23 6.59; Ir 0.00 2.53 -7.57; Ir -1.92 -1.76 -7.58; Ir 1.92 -1.76 -7.58; Ir 1.92 -2.65 7.49; Ir -1.92 -2.65 7.49; Ir 0.00 -0.94 8.27; Ir 0.00 -0.07 -8.39; Ir -3.84 -3.49 -6.70; Ir 3.85 1.65 7.49; Ir -3.85 1.65 7.49; Ir 3.85 4.23 6.59; Ir -3.84 -4.37 6.59; Ir -3.84 2.54 -7.58; Ir 3.84 2.54 -7.58; Ir -1.92 3.36 8.27; Ir 1.92 3.36 8.27; Ir -3.84 -0.94 8.27; Ir 3.84 -0.94 8.27; Ir 3.85 -0.06 -8.38; Ir -3.85 -0.06 -8.39; Ir 3.84 5.11 -6.70; Ir 1.92 0.78 9.18; Ir -1.92 0.78 9.18; Ir 1.92 4.24 -8.39; Ir 1.92 1.68 -9.28; Ir -1.92 1.68 -9.28; Ir 0.00 -2.62 -9.28; Ir -1.92 -4.36 -8.39; Ir 0.00 -3.52 9.18; Ir 0.00 2.50 10.05; Ir -3.85 -2.62 -9.28; Ir -1.92 -1.80 10.05; Ir 1.92 -1.80 10.05; Ir -1.92 -0.91 -10.19; Ir 1.92 -0.91 -10.19; Ir -3.85 -3.52 9.18; Ir 0.00 3.39 -10.19; Ir 0.00 -0.10 10.86; Ir 0.00 0.85 -10.86; Ir -3.85 2.50 10.05; Ir 3.85 2.50 10.05; Ir 3.84 5.08 9.18; Ir 3.84 3.39 -10.19; Ir 3.84 -0.10 10.86; Ir -3.84 -0.10 10.86; Ir 3.84 0.85 -10.86; Ir -3.84 0.85 -10.86; Ir -1.92 -3.45 -10.86; Ir 3.84 5.98 -9.28; Ir 1.92 4.20 10.86; Ir -1.92 -4.39 10.86; Ir 1.92 1.65 11.75; Ir -1.92 1.65 11.75; Ir 0.00 -2.65 11.75; Ir -3.84 -5.21 -10.19; Ir 1.92 5.15 -10.86; Ir 0.00 -1.72 -12.06; Ir 1.92 2.58 -12.06; Ir -1.92 2.58 -12.06; Ir -3.84 -2.65 11.76; Ir 3.84 -1.72 -12.06; Ir -3.84 -1.72 -12.06; Ir -1.92 -0.93 12.67; Ir 1.92 -0.93 12.67; Ir 0.00 3.37 12.67; Ir 0.00 0.82 -13.27; Ir 3.84 3.37 12.67; Ir 3.84 5.95 11.76; Ir 3.84 0.82 -13.27; Ir -3.84 0.82 -13.27; Ir -1.92 -3.47 -13.27; Ir -3.84 -5.23 12.67; Ir 1.92 5.12 -13.27"}, "run_times": ["relaxations with the learned potential PET-MAD, which propose the guest's sites, 3 runs (108 to 150 atoms): 73 to 161 s each on 16 vCPUs (AMD EPYC, Intel Xeon).", "r²SCAN relaxation, 3 runs (108 to 109 atoms): 135 to 314 s each on 8 vCPUs (AMD EPYC).", "r²SCAN single point, with a search for lower electronic states, in the DFT code, 2 runs (108 to 150 atoms): 302 to 1,207 s each on 16 vCPUs (AMD EPYC).", "r²SCAN single point, with a search for lower electronic states, in the DFT code, 8 runs (108 to 150 atoms): 38 to 126 s each on one H200.", "PBEsol stresses of the perfect crystal, for its lattice, in the DFT code (1 atoms): 5 s on 16 vCPUs (AMD EPYC).", "PBEsol single point, with a search for lower electronic states, in the DFT code, 2 runs (108 atoms): 139 to 242 s each on 8 vCPUs (AMD EPYC).", "RPBE stresses of the perfect crystal, for its lattice, in the DFT code (1 atoms): 5 s on 16 vCPUs (AMD EPYC).", "RPBE single point, with a search for lower electronic states, in the DFT code, 2 runs (108 atoms): 145 to 286 s each on 8 vCPUs (AMD EPYC).", "r²SCAN relaxation, 5 runs (150 atoms): 17 to 32 s each on one H200.", "r²SCAN relaxation, 7 runs (150 atoms): 273 to 446 s each on 16 vCPUs (AMD EPYC, Intel Xeon).", "r²SCAN relaxation, 2 runs (150 atoms): 15 to 21 s each on one H100.", "PBEsol single point, with a search for lower electronic states, in the DFT code, 2 runs (150 atoms): 25 to 34 s each on one H200.", "PBEsol single point, with a search for lower electronic states, in the DFT code, 2 runs (150 atoms): 548 to 561 s each on 16 vCPUs (AMD EPYC).", "RPBE single point, with a search for lower electronic states, in the DFT code, 2 runs (150 atoms): 27 to 34 s each on one H200.", "RPBE single point, with a search for lower electronic states, in the DFT code, 2 runs (150 atoms): 440 to 690 s each on 16 vCPUs (AMD EPYC).", "r²SCAN single point, with a search for lower electronic states, in the DFT code (150 atoms): 130 s on one H100."]}